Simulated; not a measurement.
{"film": "amorphous Ga–Zn oxide (Ga:Zn = 1:5)", "defect": "one F in place of an O", "series": "F atoms in place of O in amorphous Ga–Zn oxide (Ga:Zn = 1:5), from site to site", "method": "Plane-wave PAW DFT in our DFT code, at the one k-point (¼, ¼, ¼) and at the film's own fixed lattice. r²SCAN found the structures, with the middle of a smooth cutoff at 330 eV in the searches and then at 540 eV. HSE06, DD-PBE0 and HISS are single points at those structures, at 510 eV. DD-PBE0 has 1/ε∞ = 0.288 of exact exchange, by the film's calculated ε∞, and HISS is a double range-separated hybrid. An even number of electrons was relaxed without spin, and then tested for a lower magnetic state in r²SCAN, but not in the hybrids. \"HSE06, relaxed\" is no single point, but has each structure converged again in HSE06. At each charge DFT relaxed starting structures about the site. Where a first round of those gave a form of the wanted sort, with an even number of electrons, a learned potential proposed more. The lowest form of that sort was taken, which needn't be the lowest in the cell. Where hops were searched, it then settled, step by step, into any lower minimum that it reaches with its charge kept, either over less than 0.2 eV or, if that minimum is no hop away, by a way no higher than its lowest hop. The film wasn't annealed about it. At +1 it's the ion F⁻ at the chosen O's site, or within 2.5 Å of it. At −1, r²SCAN searched for a form that traps two further electrons on metals, of which one lies within 4.2 Å of that site or of the ion. Where there is none, or the level (+1/−1) lies over the conduction edge, it's a shallow donor as far as this search shows, and any such trap is at most metastable. Its starts had the ion at or beside its site, so that form and level are for an ion that has had no time to diffuse away. Parting into a neutral vacancy and a distant ion is often lower, and is estimated apart, where both were calculated. That adds the vacancy's formation energy to that of the added ion that is its cell's lowest in r²SCAN, with no interaction or barrier. Charge 0 wasn't searched, since all three traps of one electron that we tested gave it to the band in a larger cell. A hop moves the defect by over 1.5 Å, or changes which anions are bonded to each other. It keeps its charge all the way, and in r²SCAN has a barrier back of at least 0.15 eV. Ways on which the charge leaves for a band weren't aimed at, and don't count. A move of under 2.5 Å counts only if the ion both loses a metal and gains one. Changing places with an O was hardly searched. A hop may only cross the void that it's in, and leaving that can take several times as much, so the lowest doesn't show how mobile it is. Its hops were aimed at places between the film's atoms. Most leave its own site vacant, though an O may move in. Those by way of a second vacancy, which may be far lower, weren't searched. A hop's barrier is r²SCAN's highest saddle over the start, with no zero-point energy or correction for images. Where it has several, those within 0.1 eV of that one were tested too, and some lower ones, as where its prefactor is large. Its rate adds the waiting time over any of them that lengthens the wait by a quarter or more in some method. An untested one may still be the slowest. A rate is along that one way, and counts no time in any minimum but the start. A hop's end may fall further. A single hop may be undone, so these aren't the activation energies of diffusion. Climbing-image nudged elastic bands (NEBs) ran towards the likeliest neighbouring minima. A saddle was sought at each hump, and any that converged was relaxed down both sides, until saddles, or NEBs with no hump, joined the two ends, or a few rounds had run. The lowest hops found are given, with each sort of end in turn. Rates are from harmonic transition-state theory with quantum modes and no thermal expansion, times Skodje and Truhlar's tunnelling factor for a parabolic barrier. A prefactor is one saddle's rate divided by exp(−barrier/kT), so it includes the zero-point energy, which the barrier leaves out. Every method's rate has r²SCAN's prefactor, in which any other mode within 15 cm⁻¹ of zero counts as 15. The modes are the whole cell's, at the lower cutoff. Structures and charges are r²SCAN's. A way that was still unjoined after a few rounds of NEBs was dropped, unless those put it under every joined hop, in which case more were run. In, Ga and Zn count as bonded to O, F or N within 2.65, 2.35 and 2.5 Å, and to Cl within 0.35 more. Two anions are bonded within 2.1 Å, or 2.3 with Cl. A metal's count of O leaves out an added O₂. Its bond to O is broken or made if it passes that length by 0.15 Å on both sides.", "film's_making": "The film is modelled by 7 cubic, periodic and stoichiometric cells of 150 atoms, with no surface and no hydrogen of their own. A learned potential cooled each from a melt, at 30 K/ps from 1,900 to 700 K, at no pressure. Most compositions were cooled more slowly, but those like this one then tend to crystallise. 1 more of this film's cells was dropped for beginning to crystallise. r²SCAN relaxed the cells to zero pressure, though a cube keeps a shear stress of about 1 GPa, and aged them: it put a vacancy (neutral, and +2) or a proton at each O, or a hydride beside each metal atom, relaxed, undid that and relaxed again, and kept any form that was over 0.04 eV lower with no O–O or metal–metal bond. A wider search can still find lower ones. A sputtered or ALD film isn't made so, and its structure may differ.", "known_errors": "At 14 sites of seven such defects in two compositions, r²SCAN's search was repeated with about twice the starts and paths. Two, of F and Cl in an O's place, found lower starts and hadn't ended. Of the others' 14 lowest barriers, eight stayed within 0.05 eV, and six fell, by 3 to 23%, so a lower hop is often missed. Converged again in cells four times as large, in r²SCAN at the lower cutoff, 13 barriers moved by 0.06 eV (root mean square; 4% of their mean), and one of them by about 20%. Another, which moves 26 atoms, didn't converge there. At the same structures, 94 r²SCAN barriers, none of them O₂'s, differed in VASP by 0.05 eV (root mean square; 4% of their mean), and the oxide ion's by 9%. Against the RPA at the same structures, 131 barriers of F, Cl, N₂ and the oxide ion differed by 8% in r²SCAN, 4% in HSE06, 5% in DD-PBE0 and 14% in HISS (root mean squares, over their mean of 1.3 eV). These defects' prefactors weren't tested, and nor was the harmonic approximation.", "lab_check": "We know of no measured barrier or rate that is surely this defect's, so these values are unchecked.", "cell": {"atoms": "Ga12 Zn60 O78", "side_Å": 12.46, "film's_density_g/cm³": 5.27}, "site": "cell 4, site 130 (GaZn3), an O that was chosen at random, apart from its cell's others", "charges": [{"charge": "+1", "start": {"it_is": "a fluoride ion", "its_anions": [{"atom": "F", "its_metals_(and_how_many_O_each_has)": "Ga at 1.86 Å (3 O), Zn at 2.14 Å (3 O), Zn at 2.39 Å (3 O)", "Bader_charge_e": -0.79}]}, "search": "18 relaxations at neighbouring places, 9 NEBs and 9 saddles, some of which may be the same", "hops": [{"hop": "F moves to another place", "its_move_Å": 3.08, "its_metals": {"kept": "Zn", "lost": "GaZn", "gained": "Zn"}, "from_its_site_at_the_start_and_the_end_Å": [0.6, 3.6], "an_O_ends_within_1_Å_of_where_it_was": false, "saddles_on_the_way": 1, "film's_change": {"furthest_move": "F by 3.08 Å", "move_over_0.5_Å": "1 F, 2 O and 2 Zn", "bonds_broken": "4 Zn–O", "bonds_made": "1 Ga–O and 1 Zn–O"}, "saddle": {"its_unstable_mode_moves_most": "F", "its_anions": [{"atom": "F", "its_metals_(and_how_many_O_each_has)": "Zn at 1.95 Å (2 O), Zn at 2.26 Å (3 O)", "Bader_charge_e": -0.8}], "atoms_within_3.5_Å_of_the_moving_F_xyz": "F 0.00 0.00 0.00; Zn 1.70 0.05 -0.96; Zn -1.08 0.22 1.97; Ga 1.33 -1.65 1.45; O 2.06 -1.64 -0.31; O 0.10 2.55 0.96; Zn -2.64 0.18 -0.81; O -2.68 -0.26 1.06; O 0.19 -0.96 2.75; Ga -0.69 3.02 -0.62; O -2.05 1.98 -1.43; O 0.27 -3.13 1.26; O 2.64 1.38 -1.81", "imaginary_wavenumber_cm⁻¹": 78}, "end": {"it_is": "a fluoride ion", "its_anions": [{"atom": "F", "its_metals_(and_how_many_O_each_has)": "Zn at 1.94 Å (2 O), Zn at 2.01 Å (3 O)", "Bader_charge_e": -0.78}]}, "end_over_the_start_eV": {"r²SCAN": 0.97, "HSE06": 0.97, "DD-PBE0": 0.99, "HISS": 1.04, "HSE06, relaxed": 0.96}, "barrier_eV": {"r²SCAN": 1.34, "HSE06": 1.34, "DD-PBE0": 1.37, "HISS": 1.45, "HSE06, relaxed": 1.34}, "barrier's_range_across_methods": {"eV": 0.1, "percent_of_their_mean": 8}, "zero-point_change_eV": -0.03, "rates": {"100 °C": {"prefactor_THz": 76.0, "log10_of_the_rate_per_second": {"r²SCAN": -4.3, "HSE06": -4.2, "DD-PBE0": -4.7, "HISS": -5.6, "HSE06, relaxed": -4.2}, "range_in_decades": 1.4}, "250 °C": {"prefactor_THz": 70.0, "log10_of_the_rate_per_second": {"r²SCAN": 0.9, "HSE06": 0.9, "DD-PBE0": 0.6, "HISS": -0.1, "HSE06, relaxed": 0.9}, "range_in_decades": 1.0}, "400 °C": {"prefactor_THz": 67.0, "log10_of_the_rate_per_second": {"r²SCAN": 3.8, "HSE06": 3.8, "DD-PBE0": 3.5, "HISS": 3.0, "HSE06, relaxed": 3.8}, "range_in_decades": 0.8}}}], "barriers_of_the_other_hops_that_were_found,_in_r²SCAN_at_the_lower_cutoff_eV": [2.24, 2.75, 2.81]}], "note_on_the_runs": "A run of rough relaxations has up to four, with the time of all and the steps of the longest.", "run_times": ["rough r²SCAN relaxations of a search, in our DFT code, 5 runs (150 atoms): 255 to 846 s each on 4 vCPUs (AMD EPYC, Intel Xeon).", "rough r²SCAN bands, with their saddles and descents, in our DFT code, 9 runs (150 atoms): 321 to 3,578 s each on 4 vCPUs (AMD EPYC, AMD EPYC 9755).", "r²SCAN saddle search and single point, in our DFT code (150 atoms): 302 s on 8 vCPUs (AMD EPYC 9755).", "single points in HSE06, DD-PBE0, HISS, with the search for lower states, in our DFT code, 2 runs (150 atoms): 43 to 53 s each on one H100.", "HSE06 saddle search and single point, in our DFT code (150 atoms): 25 s on one H100.", "r²SCAN relaxation and single point, in our DFT code (150 atoms): 162 s on 8 vCPUs (Intel Xeon).", "HSE06 relaxation and single point, in our DFT code (150 atoms): 20 s on one H100.", "the whole cell's rough r²SCAN force constants, by finite differences, in our DFT code, 2 runs (150 atoms): 150 to 167 s each on one H100."]}